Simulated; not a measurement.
{"series": "Paramagnetic pairs with P on a site of Ge in SiGe, ordered as zinc blende (the real alloy is random), at the charge 0", "what_changes": "its partner (a small v is a vacancy)", "about": "These values are gathered from the members' own records, and the series may have further members that aren't given here. A pair of members is compared in the methods that have both. The methods disagree on it if two put it in opposite orders, each by more than any stated margin, and it's otherwise too close to tell if one is within that margin. Signs are counted likewise. A percentage is null where the mean size is within the margin. Agreement between methods doesn't show that they're right.", "quantities": [{"quantity": "the principal hyperfine coupling of ⁷³Ge, for the shell and along the axis where it's largest in HSE06, in MHz", "methods_and_checks": ["These are calculated by DFT in VASP, in HSE06, a dielectric-dependent PBE0, r²SCAN and PBEsol, all at HSE06's static structure, with no spin–orbit coupling. Even in the hybrids, a small isotropic part can be off by tens of per cent or more for that reason, as each record's tests on radicals show. Each cell has one k-point. For the same spin density a coupling goes as 1/S. Against measured couplings, HSE06's median error in size was 7% for nuclei other than transition-metal guests' own, which passed our check, and 39% for those, which missed it: d³ and d⁵ ions were too small, and the d⁷ and d⁸ ions of Co, Ni and Cu too large."], "members": [{"member": "O_i, S = 1/2", "note": "its one k-point may be rough; never the lowest charge; its spin is spread widely. In PBEsol this coupling differs between the one k-point and a mesh by 40% of the larger.", "HSE06": -12.8, "DD-PBE0": -13.4, "r²SCAN": -12.5, "PBEsol": -13.9}, {"member": "v_Si, S = 1/2", "HSE06": -213.0, "DD-PBE0": -182.0, "r²SCAN": -197.0, "PBEsol": -156.0}], "agreement": {"margin": 1.0, "all methods": {"on_each_member's_sign": {"agree": 2, "disagree": 0}, "on_each_pair's_order": {"agree": 1, "disagree": 0}}, "DD-PBE0 against HSE06": {"on_each_member's_sign": {"agree": 2, "disagree": 0}, "on_each_pair's_order": {"agree": 1, "disagree": 0}, "mean_difference": 15.2, "mean_absolute_difference_as_percent_of_the_mean_size": 14.0, "mean_absolute_difference_in_changes_between_members_as_percent_of_their_mean_size": 15.8}, "r²SCAN against HSE06": {"on_each_member's_sign": {"agree": 2, "disagree": 0}, "on_each_pair's_order": {"agree": 1, "disagree": 0}, "mean_difference": 8.15, "mean_absolute_difference_as_percent_of_the_mean_size": 7.2, "mean_absolute_difference_in_changes_between_members_as_percent_of_their_mean_size": 7.8}, "PBEsol against HSE06": {"on_each_member's_sign": {"agree": 2, "disagree": 0}, "on_each_pair's_order": {"agree": 1, "disagree": 0}, "mean_difference": 27.9, "mean_absolute_difference_as_percent_of_the_mean_size": 25.7, "mean_absolute_difference_in_changes_between_members_as_percent_of_their_mean_size": 29.0}}}, {"quantity": "the principal hyperfine coupling of ²⁹Si, for the shell and along the axis where it's largest in HSE06, in MHz", "methods_and_checks": ["These are calculated by DFT in VASP, in HSE06, a dielectric-dependent PBE0, r²SCAN and PBEsol, all at HSE06's static structure, with no spin–orbit coupling. Even in the hybrids, a small isotropic part can be off by tens of per cent or more for that reason, as each record's tests on radicals show. Each cell has one k-point. For the same spin density a coupling goes as 1/S. Against measured couplings, HSE06's median error in size was 7% for nuclei other than transition-metal guests' own, which passed our check, and 39% for those, which missed it: d³ and d⁵ ions were too small, and the d⁷ and d⁸ ions of Co, Ni and Cu too large."], "members": [{"member": "O_i, S = 1/2", "note": "its one k-point may be rough; never the lowest charge; its spin is spread widely. In PBEsol this coupling differs between the one k-point and a mesh by 13% of the larger.", "HSE06": -78.0, "DD-PBE0": -64.7, "r²SCAN": -79.2, "PBEsol": -45.8}, {"member": "v_Si, S = 1/2", "note": "In PBEsol this coupling differs between the one k-point and a mesh by 21% of the larger.", "HSE06": -28.0, "DD-PBE0": -25.9, "r²SCAN": -31.5, "PBEsol": -24.2}], "agreement": {"margin": 1.0, "all methods": {"on_each_member's_sign": {"agree": 2, "disagree": 0}, "on_each_pair's_order": {"agree": 1, "disagree": 0}}, "DD-PBE0 against HSE06": {"on_each_member's_sign": {"agree": 2, "disagree": 0}, "on_each_pair's_order": {"agree": 1, "disagree": 0}, "mean_difference": 7.7, "mean_absolute_difference_as_percent_of_the_mean_size": 14.5, "mean_absolute_difference_in_changes_between_members_as_percent_of_their_mean_size": 22.4}, "r²SCAN against HSE06": {"on_each_member's_sign": {"agree": 2, "disagree": 0}, "on_each_pair's_order": {"agree": 1, "disagree": 0}, "mean_difference": -2.35, "mean_absolute_difference_as_percent_of_the_mean_size": 4.4, "mean_absolute_difference_in_changes_between_members_as_percent_of_their_mean_size": 4.6}, "PBEsol against HSE06": {"on_each_member's_sign": {"agree": 2, "disagree": 0}, "on_each_pair's_order": {"agree": 1, "disagree": 0}, "mean_difference": 18.0, "mean_absolute_difference_as_percent_of_the_mean_size": 34.0, "mean_absolute_difference_in_changes_between_members_as_percent_of_their_mean_size": 56.8}}}]}